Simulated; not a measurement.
{"series": "N replaced by 3 X (3.0 per nm², or 2/3 for each (1×1) cell of the unreconstructed face), on bare β-Si₃N₄(10-10)", "what_changes": "the halogen X", "about": "These values are gathered from the members' own records, and the series may have further members that aren't given here. A pair of members is compared in the methods that have both. The methods disagree on it if two put it in opposite orders, each by more than any stated margin, and it's otherwise too close to tell if one is within that margin. Signs are counted likewise. A percentage is null where the mean size is within the margin. Agreement between methods doesn't show that they're right.", "quantities": [{"quantity": "the mean energy of N(surface) + 3 HX(g) → 3 X(surface) + NH₃(g), in eV", "methods_and_checks": ["r²SCAN+rVV10, on the lowest structures that a search on learned potentials and DFT's relaxations found. A mean or a change counts from the starting surface. RPBE, rev-vdW-DF2 and HSE06 are single points on the r²SCAN+rVV10 structures and lattice, and of those only rev-vdW-DF2 has dispersion. The cell keeps the untreated lattice, so a modified layer can be strained. Energies have no zero-point, thermal or spin–orbit terms, and none is a barrier. These values haven't been checked against measurements."], "members": [{"member": "F", "note": "Back bonds broken in the cell, besides those of the atoms that were exchanged: 3. Added atoms that lie beneath a neighbour: 2. Atoms other than H, N, O, S and halogens that lie over 1.2 Å from the starting places that they best match: 4 Si (up to 1.3 Å).", "r²SCAN+rVV10": -6.6, "RPBE": -5.51, "rev-vdW-DF2": -6.01, "HSE06": -6.1}, {"member": "Cl", "note": "Back bonds broken in the cell, besides those of the atoms that were exchanged: 17. Added atoms that lie beneath a neighbour: 3. Atoms other than H, N, O, S and halogens that lie over 1.2 Å from the starting places that they best match: 12 Si (up to 5.0 Å; 10 lifted by over 1.5 Å, and at most 3.7). With so many moved, another matching of the atoms could give far fewer broken and new bonds. New bonds among the surface's own atoms: 20 Si–N. Its own record lists a doubt.", "r²SCAN+rVV10": -3.98, "RPBE": -3.88, "rev-vdW-DF2": -3.8, "HSE06": -3.98}, {"member": "Br", "note": "Back bonds broken in the cell, besides those of the atoms that were exchanged: 17. Added atoms that lie beneath a neighbour: 3. Atoms other than H, N, O, S and halogens that lie over 1.2 Å from the starting places that they best match: 12 Si (up to 5.0 Å; 9 lifted by over 1.5 Å, and at most 3.7). With so many moved, another matching of the atoms could give far fewer broken and new bonds. New bonds among the surface's own atoms: 20 Si–N. Its own record lists a doubt.", "r²SCAN+rVV10": -3.78, "RPBE": -3.51, "rev-vdW-DF2": -3.61, "HSE06": -3.68}], "agreement": {"margin": 0.03, "all methods": {"on_each_member's_sign": {"agree": 3, "disagree": 0}, "on_each_pair's_order": {"agree": 3, "disagree": 0}}, "RPBE against r²SCAN+rVV10": {"on_each_member's_sign": {"agree": 3, "disagree": 0}, "on_each_pair's_order": {"agree": 3, "disagree": 0}, "mean_difference": 0.487, "mean_absolute_difference_as_percent_of_the_mean_size": 10.2, "mean_absolute_difference_in_changes_between_members_as_percent_of_their_mean_size": 35.1}, "rev-vdW-DF2 against r²SCAN+rVV10": {"on_each_member's_sign": {"agree": 3, "disagree": 0}, "on_each_pair's_order": {"agree": 3, "disagree": 0}, "mean_difference": 0.313, "mean_absolute_difference_as_percent_of_the_mean_size": 6.5, "mean_absolute_difference_in_changes_between_members_as_percent_of_their_mean_size": 14.9}, "HSE06 against r²SCAN+rVV10": {"on_each_member's_sign": {"agree": 3, "disagree": 0}, "on_each_pair's_order": {"agree": 3, "disagree": 0}, "mean_difference": 0.2, "mean_absolute_difference_as_percent_of_the_mean_size": 4.2, "mean_absolute_difference_in_changes_between_members_as_percent_of_their_mean_size": 17.7}}}, {"quantity": "the rise of the vacuum level over the slab's inside, in eV", "methods_and_checks": ["r²SCAN+rVV10, on the lowest structures that a search on learned potentials and DFT's relaxations found. A mean or a change counts from the starting surface. RPBE, rev-vdW-DF2 and HSE06 are single points on the r²SCAN+rVV10 structures and lattice, and of those only rev-vdW-DF2 has dispersion. The cell keeps the untreated lattice, so a modified layer can be strained. Energies have no zero-point, thermal or spin–orbit terms, and none is a barrier. These values haven't been checked against measurements. A rebuilt layer's shift of levels depends on the structure that its search ended in, which all the methods share. In 76 such layers a second search moved it by a mean 22% (0.24 eV) in r²SCAN+rVV10, and by up to 2 eV, with a change of sign. It moved 78 plain overlayers' shifts by a mean 4%, and seven of those by 0.05 to 0.5 eV."], "members": [{"member": "F", "r²SCAN+rVV10": 0.78, "RPBE": 0.78, "rev-vdW-DF2": 0.75, "HSE06": 0.85}, {"member": "Cl", "note": "Its own record lists a doubt.", "r²SCAN+rVV10": -0.05, "RPBE": 0.0, "rev-vdW-DF2": -0.08, "HSE06": -0.03}, {"member": "Br", "note": "Its own record lists a doubt.", "r²SCAN+rVV10": -0.22, "RPBE": -0.19, "rev-vdW-DF2": -0.27, "HSE06": -0.22}], "agreement": {"margin": 0.03, "all methods": {"on_each_member's_sign": {"agree": 2, "disagree": 0, "too_close_to_tell": 1}, "on_each_pair's_order": {"agree": 3, "disagree": 0}}, "RPBE against r²SCAN+rVV10": {"on_each_member's_sign": {"agree": 2, "disagree": 0, "too_close_to_tell": 1}, "on_each_pair's_order": {"agree": 3, "disagree": 0}, "mean_difference": 0.0267, "mean_absolute_difference_as_percent_of_the_mean_size": 7.6, "mean_absolute_difference_in_changes_between_members_as_percent_of_their_mean_size": 5.0}, "rev-vdW-DF2 against r²SCAN+rVV10": {"on_each_member's_sign": {"agree": 3, "disagree": 0}, "on_each_pair's_order": {"agree": 3, "disagree": 0}, "mean_difference": -0.0367, "mean_absolute_difference_as_percent_of_the_mean_size": 10.5, "mean_absolute_difference_in_changes_between_members_as_percent_of_their_mean_size": 2.0}, "HSE06 against r²SCAN+rVV10": {"on_each_member's_sign": {"agree": 2, "disagree": 0, "too_close_to_tell": 1}, "on_each_pair's_order": {"agree": 3, "disagree": 0}, "mean_difference": 0.03, "mean_absolute_difference_as_percent_of_the_mean_size": 8.6, "mean_absolute_difference_in_changes_between_members_as_percent_of_their_mean_size": 7.0}}}, {"quantity": "the energy to take off SiX₄(g), in eV", "methods_and_checks": ["r²SCAN+rVV10. Each value is one local removal from the lowest structure that a search found, with ligands from within 5 Å. What stays behind was only relaxed, so a value is an upper bound, and can jump by several eV between members with the atom that was within reach and how well its hole heals. All the methods share those structures, so their agreement doesn't make such a jump a trend in etching. None has been checked against a measurement. RPBE, rev-vdW-DF2 and HSE06 are single points on the r²SCAN+rVV10 structures and lattice, and of those only rev-vdW-DF2 has dispersion. The cell keeps the untreated lattice, so a modified layer can be strained. Energies have no zero-point, thermal or spin–orbit terms, and none is a barrier."], "members": [{"member": "F", "note": "Bonds cut: 3 Si–N and 3 Si–F. It had 1 of its 4 ligands, and took 3 from other atoms.", "r²SCAN+rVV10": 6.34, "RPBE": 4.71, "rev-vdW-DF2": 5.86, "HSE06": 5.74}, {"member": "Cl", "note": "Bonds cut: 2 Si–N and 2 Si–Cl. It had 2 of its 4 ligands, and took 2 from other atoms. Its own record lists a doubt.", "r²SCAN+rVV10": 5.68, "RPBE": 3.67, "rev-vdW-DF2": 5.35, "HSE06": 4.71}, {"member": "Br", "note": "Bonds cut: 3 Si–N and 5 Si–Br. It had 1 of its 4 ligands, but by the net change it left 1 of those behind, and took 4 from other atoms. With the rest in its lowest known form it would be 5.19 eV in r²SCAN+rVV10. Its own record lists a doubt.", "r²SCAN+rVV10": 5.92, "RPBE": 2.92, "rev-vdW-DF2": 5.52, "HSE06": 4.6}], "agreement": {"margin": 0.03, "all methods": {"on_each_member's_sign": {"agree": 3, "disagree": 0}, "on_each_pair's_order": {"agree": 2, "disagree": 1}}, "RPBE against r²SCAN+rVV10": {"on_each_member's_sign": {"agree": 3, "disagree": 0}, "on_each_pair's_order": {"agree": 2, "disagree": 1}, "mean_difference": -2.21, "mean_absolute_difference_as_percent_of_the_mean_size": 37.0, "mean_absolute_difference_in_changes_between_members_as_percent_of_their_mean_size": 207.6}, "rev-vdW-DF2 against r²SCAN+rVV10": {"on_each_member's_sign": {"agree": 3, "disagree": 0}, "on_each_pair's_order": {"agree": 3, "disagree": 0}, "mean_difference": -0.403, "mean_absolute_difference_as_percent_of_the_mean_size": 6.7, "mean_absolute_difference_in_changes_between_members_as_percent_of_their_mean_size": 22.7}, "HSE06 against r²SCAN+rVV10": {"on_each_member's_sign": {"agree": 3, "disagree": 0}, "on_each_pair's_order": {"agree": 2, "disagree": 1}, "mean_difference": -0.963, "mean_absolute_difference_as_percent_of_the_mean_size": 16.1, "mean_absolute_difference_in_changes_between_members_as_percent_of_their_mean_size": 109.1}}}]}